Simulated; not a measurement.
{"series": "Diffusion of Ag in place of Si, with one Si vacancy, along grain boundaries of NiSi2 (fluorite)", "what_changes": "the boundary", "about": "These values are gathered from the members' own records, and the series may have further members that aren't given here. A pair of members is compared in the methods that have both. The methods disagree on it if two put it in opposite orders, each by more than any stated margin, and it's otherwise too close to tell if one is within that margin. Signs are counted likewise. A percentage is null where the mean size is within the margin. Agreement between methods doesn't show that they're right.", "quantities": [{"quantity": "migration barrier in the easiest direction, in eV", "methods_and_checks": ["r²SCAN forms and saddles in the DFT code, from a learned potential's search, with the other methods as single points on those structures, scaled to their own lattices. They're at 0 K, with one defect in a small periodic cell. Each migration barrier counts from the lowest state in its own cell, so a boundary that binds the mover can have a higher one than the crystal and still carry more. A migration barrier leaves out the cost of forming the defect. Antisites weren't sought beside a guest, while one of the host's own defects stands for any small group that was found with that atom less or more. Too few measurements could be compared to pass or fail our migration barriers in conducting compounds. The mean error of r²SCAN was 1.56 eV for 3 loosely measured activation energies of guests in films of TiN (205% of their size, with all of ours too high). Such measurements disagree widely, and a film may have open gaps between its grains. "], "members": [{"member": "Σ11 (113)[1-10] symmetric tilt boundary", "r²SCAN": 1.99, "PBEsol": 1.89, "RPBE": 1.81}, {"member": "Σ5 (310)[001] symmetric tilt boundary", "note": "At the boundary a lone Si vacancy's lowest form has antisites in r²SCAN. Those weren't sought systematically beside the guest, so the pair may be only metastable, and its values don't compare with that vacancy's.", "r²SCAN": 1.5, "PBEsol": 1.45, "RPBE": 1.3}, {"member": "Σ5 (210)[001] symmetric tilt boundary", "r²SCAN": 1.46, "PBEsol": 1.25, "RPBE": 1.33}], "agreement": {"margin": 0.05, "all methods": {"on_each_member's_sign": {"agree": 3, "disagree": 0}, "on_each_pair's_order": {"agree": 2, "disagree": 0, "too_close_to_tell": 1}}, "PBEsol against r²SCAN": {"on_each_member's_sign": {"agree": 3, "disagree": 0}, "on_each_pair's_order": {"agree": 2, "disagree": 0, "too_close_to_tell": 1}, "mean_difference": -0.12, "mean_absolute_difference_as_percent_of_the_mean_size": 7.3, "mean_absolute_difference_in_changes_between_members_as_percent_of_their_mean_size": 30.2}, "RPBE against r²SCAN": {"on_each_member's_sign": {"agree": 3, "disagree": 0}, "on_each_pair's_order": {"agree": 2, "disagree": 0, "too_close_to_tell": 1}, "mean_difference": -0.17, "mean_absolute_difference_as_percent_of_the_mean_size": 10.3, "mean_absolute_difference_in_changes_between_members_as_percent_of_their_mean_size": 13.2}}}, {"quantity": "segregation energy of the lowest state, in eV (negative where it's bound)", "methods_and_checks": ["r²SCAN forms and saddles in the DFT code, from a learned potential's search, with the other methods as single points on those structures, scaled to their own lattices. They're at 0 K, with one defect in a small periodic cell. Each migration barrier counts from the lowest state in its own cell, so a boundary that binds the mover can have a higher one than the crystal and still carry more. A migration barrier leaves out the cost of forming the defect. Antisites weren't sought beside a guest, while one of the host's own defects stands for any small group that was found with that atom less or more. Too few measurements could be compared to pass or fail our migration barriers in conducting compounds. The mean error of r²SCAN was 1.56 eV for 3 loosely measured activation energies of guests in films of TiN (205% of their size, with all of ours too high). Such measurements disagree widely, and a film may have open gaps between its grains. The perfect crystal's energy, from which a segregation energy counts, is corrected to a cell of 324 sites, by r²SCAN's change there, in every method. "], "members": [{"member": "Σ11 (113)[1-10] symmetric tilt boundary", "r²SCAN": -0.53, "PBEsol": -0.61, "RPBE": -0.87}, {"member": "Σ5 (310)[001] symmetric tilt boundary", "note": "At the boundary a lone Si vacancy's lowest form has antisites in r²SCAN. Those weren't sought systematically beside the guest, so the pair may be only metastable, and its values don't compare with that vacancy's."}, {"member": "Σ5 (210)[001] symmetric tilt boundary", "r²SCAN": -0.18, "PBEsol": -0.17, "RPBE": -0.52}]}, {"quantity": "migration barrier in the easiest direction less the perfect crystal's, in eV", "methods_and_checks": ["r²SCAN forms and saddles in the DFT code, from a learned potential's search, with the other methods as single points on those structures, scaled to their own lattices. They're at 0 K, with one defect in a small periodic cell. Each migration barrier counts from the lowest state in its own cell, so a boundary that binds the mover can have a higher one than the crystal and still carry more. A migration barrier leaves out the cost of forming the defect. Antisites weren't sought beside a guest, while one of the host's own defects stands for any small group that was found with that atom less or more. Too few measurements could be compared to pass or fail our migration barriers in conducting compounds. The mean error of r²SCAN was 1.56 eV for 3 loosely measured activation energies of guests in films of TiN (205% of their size, with all of ours too high). Such measurements disagree widely, and a film may have open gaps between its grains. "], "members": [{"member": "Σ11 (113)[1-10] symmetric tilt boundary", "r²SCAN": 0.62, "PBEsol": 0.62, "RPBE": 0.64}, {"member": "Σ5 (310)[001] symmetric tilt boundary", "note": "At the boundary a lone Si vacancy's lowest form has antisites in r²SCAN. Those weren't sought systematically beside the guest, so the pair may be only metastable, and its values don't compare with that vacancy's.", "PBEsol": 0.17, "RPBE": 0.12}, {"member": "Σ5 (210)[001] symmetric tilt boundary", "r²SCAN": 0.09, "PBEsol": -0.03, "RPBE": 0.15}]}, {"quantity": "activation energy of that mover's dilute flux in the easiest direction less the perfect crystal's, in eV (with the segregation energy counted)", "methods_and_checks": ["r²SCAN forms and saddles in the DFT code, from a learned potential's search, with the other methods as single points on those structures, scaled to their own lattices. They're at 0 K, with one defect in a small periodic cell. Each migration barrier counts from the lowest state in its own cell, so a boundary that binds the mover can have a higher one than the crystal and still carry more. A migration barrier leaves out the cost of forming the defect. Antisites weren't sought beside a guest, while one of the host's own defects stands for any small group that was found with that atom less or more. Too few measurements could be compared to pass or fail our migration barriers in conducting compounds. The mean error of r²SCAN was 1.56 eV for 3 loosely measured activation energies of guests in films of TiN (205% of their size, with all of ours too high). Such measurements disagree widely, and a film may have open gaps between its grains. The perfect crystal's energy, from which a segregation energy counts, is corrected to a cell of 324 sites, by r²SCAN's change there, in every method. "], "members": [{"member": "Σ11 (113)[1-10] symmetric tilt boundary", "r²SCAN": 0.09, "PBEsol": 0.0, "RPBE": -0.23}, {"member": "Σ5 (310)[001] symmetric tilt boundary", "note": "At the boundary a lone Si vacancy's lowest form has antisites in r²SCAN. Those weren't sought systematically beside the guest, so the pair may be only metastable, and its values don't compare with that vacancy's."}, {"member": "Σ5 (210)[001] symmetric tilt boundary", "r²SCAN": -0.09, "PBEsol": -0.2, "RPBE": -0.37}]}]}